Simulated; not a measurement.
{"property": "local vibrational modes of a defect", "host": "4H-SiC", "formula": "SiC", "defect": "vanadium (V, which isn't a vacancy) on a site of Si paired with an interstitial F", "symbol": "V_Si–F_i", "charge": "+1", "space_group_of_the_host": "P6_3mc", "series": ["Local modes of an interstitial F paired with another defect, in 4H-SiC", "Local modes of V_Si–F_i in 4H-SiC, by charge", "Local modes of V_Si–F_i(+1) across hosts"], "method": "Every value is calculated by DFT, and not measured, in the plane-wave PAW program VASP 6.6.1, and is in the meta-GGA r²SCAN unless it's under another method's name. The cell has 96 sites, on the lattice of r²SCAN in our DFT code, with one mean-value k-point, a cutoff of 500 eV and the PAW files C_GW_new, F_GW_new, Si and V_sv_GW. Its charge has a uniform background, and its forces no correction for that. Each run began with a rough one in PBEsol, from neutral atoms, whose mismatch in charge can set off a BRMIX warning there. The form and spin that it starts from were the lowest at this charge in HSE06, in a search of many sites, shapes and spins in our DFT code, on an earlier build, in which this charge is stable for some Fermi levels. That leaves out states whose carrier spreads into the host's bands. Such a search misses a lower form in about 4% of cases. r²SCAN relaxed that start, and moved the light atom (F#1) by ±0.02 Å along three axes. The other force constants began as the perfect supercell's in r²SCAN, with guessed springs for new bonds. Those that a local mode needs were then calculated, by further moves along it, until at least 95% of it lay along calculated moves. That analysis is by our own code. To compare methods, the screened hybrid HSE06 and the GGAs PBEsol and RPBE were each set to relax the defect in that cell, and to move one light atom there along its stiffest axis. All keep that one lattice. Each method's own would change its values. There is no dispersion term, spin–orbit coupling, temperature or zero-point expansion of the lattice.", "lab_check": "For modes of heavier atoms, r²SCAN passed a check against 45 measured lines in semiconductors, with none in an oxide. It found no mode for one. Its harmonic values of the rest were 2.0% off on average and 9% at worst, and its changes between defects in one host were 8% off, with the right sign in 269 of the 270 that were over 3%. HSE06 was about 2% off, and PBEsol and RPBE 3 to 4% too low. Over both H and heavier atoms, 45 isotope shifts were 4.6% off. Most of the measured lines were read in abstracts, reviews and tables, and no mode in a gap of the host's bands was among them.", "known_error": "In 95 defects in oxides, nitrides and other crystals with wide gaps, a cell of about twice this size changed local modes by 0.5% on average and 2.6% at most, but for one that relaxed otherwise. A 2×2×2 k-mesh changed those of about 120 defects by 0.2% on average and 3% at most. Harder PAW files at 950 eV changed 115 defects' modes by 0.5% on average and 7% at most. Moving every atom changed three defects' by at most 0.2%. A mode near a band's edge can count as local in one cell and not in another, and one can be missed if it's weakly localised, above all in a gap, or if it lies mostly on a displaced neighbour. Under 1,000 cm⁻¹ HSE06's values, which come from its forces, are now and then rough. ", "definitions": "A local mode here lies outside the perfect crystal's phonon bands (over 1% above their top, or in a gap and 2.5% clear of them), and has at least 30% of its kinetic energy on the light atoms and their neighbours. The defect's other atoms may have modes of their own, which are given apart, and only where they were calculated and lie over 2% above the bands. The point group is that of the atoms within about 3 Å of the defect, to 0.05 Å. Modes that it makes degenerate are given as one, at their mean, since the cell's shape and its k-points can split them, and can lower the point group too. Wavenumbers are harmonic unless they're called anharmonic, and are for each element's commonest isotope. Whether a mode shows in infrared absorption or Raman scattering isn't calculated. A light atom's force constants and own wavenumbers are with every other atom held, along its three principal axes, and aren't lines of a spectrum. Its quartiles are those of the wavenumbers among which its kinetic energy along that axis is shared once all atoms move. Inside the host's bands these are rough, since they rest mostly on the perfect crystal's force constants, and are no sharp lines. A small v is a vacancy.", "notes": ["In the search this charge was not stable in r²SCAN, so it may not occur in equilibrium.", "The partly guessed force constants suggest a further mode above the host's bands, on the defect's other atoms. It wasn't calculated, and may be false."], "structure_in_r²SCAN": {"shape": "One F lies 0.94 Å from a 4-fold site of Si, with 1 C at 1.45 Å and 1 V at 1.85 Å. One V lies 0.93 Å from a 4-fold site of Si, with 1 F at 1.85 Å, 4 C at 1.91 to 2.15 Å and 3 Si at 2.51 to 2.57 Å. Those two atoms are 1.85 Å apart.", "point_group": "Cs", "atoms_Å": {"F#1": "0.000 0.000 0.000", "C#2": "-0.009 0.312 1.418", "V#3": "-0.032 0.331 -1.816"}, "largest_force_left_eV/Å": 0.008}, "electrons_in_r²SCAN": {"net_spin_μB": 1, "moments_in_the_atoms'_spheres_μB": {"V#3": 0.82}, "least_gap_within_one_spin_at_the_k_point_eV": 0.74, "energies_of_other_net_spins_above_it_unrelaxed_eV": {"3 μB": 1.88}}, "top_of_the_host's_phonon_bands_in_r²SCAN": "956 cm⁻¹, from the force constants of a perfect cell of 160 sites. Those lack the long-range field of the longest longitudinal optical waves, which may lie higher, or in a gap. Without that field a gap among the optical bands can also close, and a mode in it then isn't listed.", "local_modes": "In r²SCAN none was found about F#1, whose motion is shared among the host's own modes, or only weakly localised.", "light_atoms_in_r²SCAN": [{"atom": "F#1", "neighbours_Å": {"C#2": 1.452, "V#3": 1.846}, "angle_between_them_°": 157, "principal_axes": [{"axis": "0.00 0.04 1.00", "force_constant_eV/Å²": 42.1, "own_wavenumber_cm⁻¹": 776, "quartiles_cm⁻¹": [590, 850, 950]}, {"axis": "-0.07 1.00 -0.04", "force_constant_eV/Å²": 4.27, "own_wavenumber_cm⁻¹": 247, "quartiles_cm⁻¹": [160, 160, 270]}, {"axis": "1.00 0.07 0.00", "force_constant_eV/Å²": 2.12, "own_wavenumber_cm⁻¹": 174, "quartiles_cm⁻¹": [120, 120, 120]}]}], "own_wavenumber_of_F#1_along_its_stiffest_axis": {"by_method_cm⁻¹": {"r²SCAN": 776, "HSE06": 809, "PBEsol": 738, "RPBE": 732, "r²SCAN on a shifted 2×2×2 k-mesh": 776}, "methods'_range_as_%_of_their_mean": 10.1}, "bonds_by_method_Å": {"F#1–C#2": {"r²SCAN": 1.452, "HSE06": 1.43, "PBEsol": 1.454, "RPBE": 1.467, "r²SCAN on a shifted 2×2×2 k-mesh": 1.452}}, "host_crystal": {"primitive_cell_Å": ["3.0779 0.0000 0.0000", "-1.5390 2.6655 0.0000", "0.0000 0.0000 10.0772"], "supercell_matrices": {"96 sites": [[4, 2, 0], [-2, 2, 0], [1, 2, 1]]}}, "run_times": ["r²SCAN relaxation, force constants and local modes, in VASP, in the small cell (97 atoms): 3,245 s on 16 vCPUs (AMD EPYC).", "HSE06 relaxation and displacements, in VASP, in the small cell (97 atoms): 4,198 s on 32 vCPUs (AMD EPYC).", "PBEsol relaxation and displacements, in VASP, in the small cell (97 atoms): 920 s on 16 vCPUs (AMD EPYC).", "RPBE relaxation and displacements, in VASP, in the small cell (97 atoms): 603 s on 16 vCPUs (AMD EPYC).", "r²SCAN relaxation and displacements, in VASP, in the small cell, on a 2×2×2 k-mesh (97 atoms): 2,559 s on 32 vCPUs (AMD EPYC).", "r²SCAN single point at another spin, in VASP, in the small cell (97 atoms): 281 s on 16 vCPUs (AMD EPYC)."]}